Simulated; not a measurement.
{"property": "segregation of a dopant, solute or vacancy to a planar fault", "host": "Ru", "host_structure": "hcp", "fault": "coherent twin boundary on (1 0 -1 1)", "guest": "Re on a site of Ru", "series": ["Guests on sites of Ru at the coherent twin boundary on (1 0 -1 1) in hcp Ru"], "definition": "A segregation energy is that of the cell with the guest at a site, less that with it at the reference, 8.4 Å from the fault's middle. A negative one means that the fault binds the guest. The crystal is mirrored across the boundary.", "method": "r²SCAN, with plane waves and PAW, in a fixed periodic cell of 252 sites, in which the faults lie 19 Å apart and the guest 9.7 Å from its images. The learned potential PET-MAD, which knows no charge, relaxed 15 starts, with the guest or its neighbours pushed off each site. r²SCAN relaxed every atom, from each ideal site, keeping each start's symmetry. The plane waves faded out smoothly about a cutoff of 450 eV, with Gaussian smearing of 0.2 eV, and energies are taken to zero width. It was relaxed on 4×3×1 k-points, and its energy is on 7×6×1 (generalised). The DFT code's search for lower electronic states ran on each final structure, on the coarser mesh, and included magnetic ones. PBEsol and RPBE repeated the main sites as single points on r²SCAN's structures, at 360 and 360 eV. The structures were scaled by 0.996 for PBEsol and 1.011 for RPBE, which brings the pure host to that functional's own volume. There is no spin–orbit coupling, and no vibration or temperature. Neighbours are listed out to 3.22 Å, or to 1.22 times the nearest one's distance if that is more.", "known_errors": "These segregation energies haven't been checked against measurements. Wider or longer cells, or denser k-meshes, moved the energies of ten substitutional solutes in nonmagnetic elemental metals by 0.005 eV (5%) on average, and at most by 0.02. Larger cells weren't tried in compounds. A search with three times the starts and no symmetry changed one of 13 cases drawn at random, none of them an interstitial, by over 0.01 eV. That was Ni in TiN, by 0.06, which can leave its site in several directions. A metal's expansion is an estimate, corrected by the finer mesh's stress and a guessed stiffness, and can differ by 0.05 Å from its relaxed structure's.", "doubts": ["Some of these results are doubtful; see the notes after them."], "segregation_energy_on_the_tighter_site_in_the_fault's_middle_plane_eV": {"r2SCAN": 0.055, "PBEsol": 0.073, "RPBE": 0.046}, "agreement": "The methods agree on the sign. They span 0.027, or 47% of their mean size.", "lowest_site_near_the_fault": {"height_ang": 0.0, "segregation_energy_eV": {"r2SCAN": -0.05, "PBEsol": -0.067, "RPBE": -0.038}}, "sites": [{"height_ang": 0.0, "segregation_energy_eV": {"r2SCAN": 0.055, "PBEsol": 0.073, "RPBE": 0.046}, "r2SCAN": {"without_the_guest": {"neighbours_ang": "2 Ru at 2.526, 4 Ru at 2.610, 2 Ru at 2.617, 1 Ru at 2.623, 2 Ru at 2.704", "bader_charge_e": 0.0}, "neighbours_ang": "2 Ru at 2.519, 2 Ru at 2.607, 4 Ru at 2.623, 1 Ru at 2.638, 2 Ru at 2.711", "move_off_the_site_ang": 0.01, "bader_charge_e": 0.37, "segregation_on_the_coarser_mesh_eV": 0.042}}, {"height_ang": 0.0, "segregation_energy_eV": {"r2SCAN": -0.05, "PBEsol": -0.067, "RPBE": -0.038}, "r2SCAN": {"without_the_guest": {"neighbours_ang": "2 Ru at 2.617, 1 Ru at 2.623, 2 Ru at 2.704, 4 Ru at 2.726, 4 Ru at 2.886", "bader_charge_e": 0.0}, "neighbours_ang": "2 Ru at 2.621, 1 Ru at 2.632, 2 Ru at 2.701, 4 Ru at 2.722, 4 Ru at 2.888", "move_off_the_site_ang": 0.01, "bader_charge_e": 0.33, "segregation_on_the_coarser_mesh_eV": -0.06}}, {"height_ang": -1.89, "segregation_energy_eV": {"r2SCAN": 0.023}, "r2SCAN": {"without_the_guest": {"neighbours_ang": "3 Ru at 2.609, 1 Ru at 2.675, 2 Ru at 2.685, 2 Ru at 2.704, 2 Ru at 2.716, 2 Ru at 2.726", "bader_charge_e": -0.01}, "neighbours_ang": "1 Ru at 2.599, 2 Ru at 2.624, 1 Ru at 2.672, 2 Ru at 2.690, 2 Ru at 2.706, 4 Ru at 2.715", "move_off_the_site_ang": 0.0, "bader_charge_e": 0.34, "segregation_on_the_coarser_mesh_eV": 0.014}}, {"height_ang": -8.07, "segregation_energy_eV": {"r2SCAN": 0.017}, "r2SCAN": {"without_the_guest": {"neighbours_ang": "6 Ru at 2.642, 6 Ru at 2.705", "bader_charge_e": 0.0}, "neighbours_ang": "6 Ru at 2.642, 6 Ru at 2.709", "move_off_the_site_ang": 0.0, "bader_charge_e": 0.35, "segregation_on_the_coarser_mesh_eV": 0.016}}, {"height_ang": -8.41, "role": "the reference", "stands_at_eV": 0.0, "r2SCAN": {"without_the_guest": {"neighbours_ang": "6 Ru at 2.643, 4 Ru at 2.702, 2 Ru at 2.705", "bader_charge_e": 0.0}, "neighbours_ang": "6 Ru at 2.643, 2 Ru at 2.703, 4 Ru at 2.710", "move_off_the_site_ang": 0.0, "bader_charge_e": 0.35}}], "relaxation_volume_at_the_reference_from_the_cell's_pressure_r2SCAN_ang3": 1.2, "clean_fault_r2SCAN": {"energy_mJ_per_m2": 589, "expansion_along_the_normal_ang": 0.06, "volume_for_each_site_ang3": 13.55}, "perfect_crystal_r2SCAN": {"space_group": "P6_3/mmc (194)", "unstrained_cell_to_which_the_indices_refer": {"a_ang": 2.704, "b_ang": 2.704, "c_ang": 4.263, "alpha": 90.0, "beta": 90.0, "gamma": 120.0}, "bulk_modulus_at_fixed_shape_and_sites_GPa": 338}, "structures_r2SCAN": {"about": "The atoms are those nearest the guest, in Å from it, with z along the fault's normal.", "cell_ang": [[0.0, -9.727, 0.0], [9.465, 4.864, 0.0], [0.0, 0.0, 37.078]], "at_a_height_of_0.0_ang": ["Re 0.000 0.000 0.000", "Ru 0.000 -1.081 -2.275", "Ru 0.000 -1.081 2.275", "Ru 1.357 -2.226 0.000", "Ru -1.357 -2.226 0.000", "Ru 1.363 1.204 -1.890", "Ru 1.363 1.204 1.890", "Ru -1.363 1.204 -1.890", "Ru -1.363 1.204 1.890", "Ru 0.000 2.638 0.000", "Ru 2.711 0.010 0.000", "Ru -2.711 0.010 0.000", "Ru 2.707 -1.083 -2.279", "Ru 2.707 -1.083 2.279", "Ru -2.707 -1.083 -2.279", "Ru -2.707 -1.083 2.279", "Ru -2.704 2.628 0.000", "Ru 2.704 2.628 0.000", "Ru 0.000 -3.664 -1.886", "Ru 0.000 -3.664 1.886", "Ru 1.353 0.041 -4.299", "Ru 1.353 0.041 4.299", "Ru -1.353 0.041 -4.299", "Ru -1.353 0.041 4.299", "Ru 0.000 2.288 -3.975", "Ru 0.000 2.288 3.975", "Ru -1.352 3.779 -2.276", "Ru -1.352 3.779 2.276", "Ru 1.352 3.779 -2.276", "Ru 1.352 3.779 2.276"], "at_the_reference": ["Re 0.000 0.000 0.000", "Ru 0.000 -2.618 0.347", "Ru 1.355 2.242 0.339", "Ru -1.355 2.242 0.339", "Ru 0.000 1.114 2.397", "Ru -1.355 -1.487 -1.715", "Ru 1.355 -1.487 -1.715", "Ru -1.360 -1.124 2.048", "Ru 1.360 -1.124 2.048", "Ru 2.708 -0.003 0.006", "Ru -2.708 -0.003 0.006", "Ru 1.349 1.133 -2.061", "Ru -1.349 1.133 -2.061", "Ru -2.704 -2.618 0.340", "Ru 2.704 -2.618 0.340", "Ru 0.000 -0.366 -3.765", "Ru 2.705 1.120 2.397", "Ru -2.705 1.120 2.397", "Ru 0.000 3.376 -1.713", "Ru 0.000 3.735 2.045", "Ru 0.000 -3.730 -2.053", "Ru 1.353 -0.013 4.438", "Ru -1.353 -0.013 4.438", "Ru -1.352 -3.746 2.395", "Ru 1.352 -3.746 2.395", "Ru 4.056 2.245 0.342", "Ru -2.703 -0.367 -3.764", "Ru 2.703 -0.367 -3.764", "Ru -4.056 2.245 0.342", "Ru 2.702 3.373 -1.717"]}, "notes_on_the_results": {"doubts": ["The two farthest sites differ by 0.017 eV, or 31% of the largest energy near the fault, so the reference is that uncertain."]}, "run_times": ["r²SCAN relaxation of the perfect crystal, in the DFT code (2 atoms): 19 s on 8 vCPUs (AMD EPYC).", "a search of a boundary's structures on the learned potential PET-MAD (36 atoms): 39 s on 16 vCPUs (Intel Xeon).", "r²SCAN relaxation of a fault, with single points of it and of the perfect crystal, in the DFT code (36 atoms): 875 s on 16 vCPUs (AMD EPYC).", "a search of a guest's sites and forms on the learned potential PET-MAD (252 atoms): 83 s on 16 vCPUs (AMD EPYC).", "r²SCAN runs of the wide cell without a guest, in the DFT code, 2 runs (252 atoms): 1,140 to 3,319 s each on 16 vCPUs (Intel Xeon, Intel Xeon 6975P-C).", "r²SCAN relaxation and single point of a guest at one site, in the DFT code, 5 runs (252 atoms): 4,728 to 6,982 s each on 32 vCPUs (AMD EPYC 9755, Intel Xeon).", "PBEsol search for the perfect crystal's volume, in the DFT code (2 atoms): 7 s on 8 vCPUs (AMD EPYC).", "PBEsol single points on r²SCAN's structures, in the DFT code, 3 runs (252 atoms): 2,063 to 4,643 s each on 32 vCPUs (AMD EPYC 9755, Intel Xeon).", "RPBE search for the perfect crystal's volume, in the DFT code (2 atoms): 9 s on 8 vCPUs (AMD EPYC).", "RPBE single points on r²SCAN's structures, in the DFT code, 3 runs (252 atoms): 2,914 to 3,953 s each on 32 vCPUs (AMD EPYC 9755, Intel Xeon)."]}